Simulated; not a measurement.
{"formula": "Ba2GdPaO6", "space_group": "C2/m", "property": "magnetic ground state among collinear orders", "method": {"name": "r²SCAN", "program": "dft", "known_error": "On compounds whose moments are Gd's in our tests, it told rightly whether a magnet has a net moment or is an antiferromagnet in 74 of 88, and gave a net moment to 14 of the 68 antiferromagnets. Its competing phases and elements may have used any of our builds. Put on one zero, their energies agreed within 0.13 meV per atom in nine of ten, but about one magnetic run in fifty ended in another state."}, "notes": ["The moments are spins alone, and a site's is that within a sphere whose radius is about 0.4 of its atom's shortest bond.", "The values with spin–orbit coupling rest on a further run, with no atom moved and the spins started along c. All the others leave it out.", "Few compounds of Pa have been made, so a missing competing phase is likelier than usual.", "The gap in r²SCAN is typically 20 to 30% too narrow, by our tests.", "With spin–orbit coupling a gap in r²SCAN is usually too narrow, so it needn't be nearer the real one than the gap without."], "caution": "Some of these results are doubtful; see the notes after them.", "structure": {"cell": {"a": 10.756, "b": 6.213, "c": 6.263, "beta": 125.56}, "sites": [["Ba", "4i", 0.25, 0, 0.7404], ["Gd", "2a", 0, 0, 0], ["Pa", "2d", 0, 0.5, 0.5], ["O", "4i", 0.2576, 0, 0.1749], ["O", "8j", 0.0462, 0.256, 0.3033]], "relaxed_in": "r²SCAN", "starting_structure": "a guess, made by putting other elements into another crystal's structure, and relaxing or resizing it with learned potentials"}, "values": {"magnetic_order": "ferromagnetic", "kind_of_order_is_decided_in_this_method": false, "net_moment_μB_per_formula_unit": 7.0, "magnetisation_T": 0.48, "site_moments_μB": {"Gd": 6.85}, "with_spin_orbit": {"sizes_of_spin_moments_μB": {"Gd": 6.82}, "net_spin_moment_μB_per_formula_unit": 6.97}, "without_it_on_the_same_k_points": {"sizes_of_spin_moments_μB": {"Gd": 6.85}, "net_spin_moment_μB_per_formula_unit": 7.0}, "list_of_orders": [{"order": "spins opposed in 4/5 of the Gd–Gd pairs at 6.21 Å and none at 6.26 Å", "energy_meV_per_magnetic_atom": -0.2}, {"order": "spins opposed in 2/5 of the Gd–Gd pairs at 6.21 Å and all at 6.26 Å", "energy_meV_per_magnetic_atom": -0.2}, {"order": "spins opposed in 3/5 of the Gd–Gd pairs at 6.21 Å and all at 6.26 Å", "energy_meV_per_magnetic_atom": -0.2}, {"order": "spins opposed in 3/5 of the Gd–Gd pairs at 6.21 Å and none at 6.26 Å", "energy_meV_per_magnetic_atom": -0.1}, {"order": "parallel spins", "energy_meV_per_magnetic_atom": 0}]}, "ground_state": {"method": "r²SCAN", "program": "dft", "energy_above_hull_meV_per_atom": 0}, "notes_on_the_results": {"notes": ["By their coarse meshes of k-points, the list's energies can be several meV off.", "The lowest orders that were compared lie within 1 meV per magnetic atom of each other, so in this method the crystal would order only below about 10 K, if at all, unless other pairs of spins couple more strongly.", "Learned potentials relaxed some other structures of this formula and put them higher, and DFT didn't calculate them, so one may still be lower.", "The magnetic order is undecided, since the lowest states are too close to rank with confidence. One of them has opposed spins and no net moment, and the values are for another.", "No state is clearly lower than this one, of those found from six collinear starts. The list's distances and energies, per Gd, are from rougher runs with fewer k-points, on the structure relaxed from parallel spins. With the full k-points, and relaxed only where that promised a gain, the best other state lies 0.2 meV per Gd lower. That is so slight that parallel spins are shown by convention. The gap depends on the order: in r²SCAN and on the same k-points, another state, with opposed spins and no net moment, has a gap that is 0.07 eV wider."]}}